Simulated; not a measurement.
{"material": "P6₃/mmc C(0001) on P-3m1 HfS₂(0001)", "family": "metals on semiconductors and insulators", "design": {"substrate": "HfS2", "film": "C P6_3/mmc", "fit": 1}, "method": "One abrupt interface between two stoichiometric slabs in vacuum, at 0 K, with the film strained to the substrate. Indices are on the axes of each space group's standard setting. Each crystal was relaxed beforehand in r²SCAN+rVV10 in VASP. The learned potential PET-MAD ranked its faces and endings, and with D3 chose the arrangement, and but for magnetic metals and some other magnets set the film's thinning and inner displacements and each slab's far face, which DFT holds as they are. r²SCAN+rVV10 in our DFT code (PAW, 480 eV, dipole correction) relaxed up to 6 Å on each side of the interface, and the same atoms of each slab alone, for up to three pairs of endings. The values are those of the pair with the highest work of separation less the cost of its two cuts, which is the potential's less what the bare slabs gain in DFT. Band edges are those of the unstrained bulk crystals in HSE06, plus any spin–orbit shift from r²SCAN in VASP, lined up by the atoms' potentials in each slab's middle, and followed to the interface along any field there.", "check_against_measurements": {"summary": "The barriers were compared with published measurements on 249 pairs, whatever face was measured and with a pair's two barriers related by its measured gap, and were 0.45 eV off for electrons and 0.53 for holes (root mean square), with the largest misses on wide gaps. Their differences between two substrates under one metal beat predicting none, though for electrons only narrowly without the gaps of over 5 eV, but those between two metals on one substrate didn't: they were 0.44 eV off against 0.38, though 70% of those measured at 0.2 eV or more had the right sign. The works were compared with those of 62 pairs, mostly from liquid drops on ceramics or glass and then raised by 28% (the median by which the solid metals' calculated surface energies exceed their liquids' measured surface tensions), and were 0.76 J/m² too high on average, most of all on nitrides, SiC and diamond, and their differences were worse than predicting none (1.04 against 0.54 J/m²). The dipole is unchecked. Where two metals' barriers were calculated to differ by 0.65 eV or more, the measured difference was typically a third of that, so a ranking of metals is the calculation's, and may not hold in real contacts. The 25 electron barriers that were calculated at 0.6 eV or less, with 1.5 eV or more for holes, were 0.5 eV too low on average. About a fifth of the library was added after this comparison: most of its magnets, ordered alloys and semimetals, every crystal of over 24 atoms, and those with Pr, Nd or a noble gas. Eleven electron barriers with those metals, seven of them Cr's, were then 0.77 eV off, or 0.43 without Cr on BN, which was 2.2 eV too low. Three more were stopped unfinished.", "properties": {"electron barrier": {"bar": "missed, with an error in a change of substrate of 0.63 eV, against a bar of 0.40 and 1.31 for predicting no change", "least_change_taken_as_resolved": "0.65 eV"}, "hole barrier": {"bar": "missed, with an error in a change of substrate of 0.80 eV, against a bar of 0.40 and 1.71 for predicting no change", "least_change_taken_as_resolved": "0.8 eV"}}, "failed": {"a barrier's change between two metals on one substrate": "an error of 0.44 eV, against a bar of 0.40 and 0.38 for predicting no change", "work of separation": "an error in a change of 1.04 J/m², against a bar of 0.45 and 0.54 for predicting no change"}}, "known_limit": "Against measurements of liquid metals on crystals with a gap, this method's works of separation did worse than predicting no change. They are those of ideal, clean faces, and can be many times the measured ones, above all on diamond, SiC and nitrides.", "warnings": ["Nothing tests how far the two crystals would react in time, or whether this interface could be grown. Other faces, endings or oxygen contents can give very different values."], "caution": "Some of these results are doubtful; see the notes after them.", "substrate": {"formula": "HfS2", "space_group": "P-3m1", "lattice_lengths_A": [3.63, 3.63, 5.885], "face": "(0001)", "cells_in_the_ending": 1, "outer_planes_before_relaxing": "S, Hf at 1.4 Å, S at 2.9 Å", "on_the_relaxed_bare_face": "each element's outermost atom lies at a depth of 0.0 Å for S and 1.4 Å for Hf", "hse06_gap_eV": 1.85, "r2scan_rvv10_gap_without_spin_orbit_coupling_eV": 1.33, "spin_orbit_coupling_included": true, "bare_ionisation_energy_eV": 6.81, "bare_electron_affinity_eV": 4.96}, "film": {"formula": "C", "space_group": "P6_3/mmc", "lattice_lengths_A": [2.456, 2.456, 6.64], "face": "(0001)", "cells_in_the_ending": 1, "outer_planes_before_relaxing": "C₂, C₂ at 3.3 Å", "note": "The lattice lengths are the unstrained crystal's, and the bare levels the strained film's.", "bare_work_function_eV": 4.15}, "fit": "9 cells of C(0001) on 4 of HfS₂(0001), with [1-210] along [11-20], in 45.6 Å² and 120 atoms; the film is strained by −1.5% and −1.5% in the plane and +0.2% along its normal", "values": {"electron_barrier_eV": 0.27, "hole_barrier_eV": 1.58, "work_of_separation_J_per_m2": 0.35, "shortest_distance_across_A": 3.38, "interface_dipole_eV": -1.08}, "standard_errors": {"electron_barrier_eV": 0.2, "hole_barrier_eV": 0.2, "interface_dipole_eV": 0.2}, "definitions": {"electron_barrier_eV": "The substrate's conduction edge less the Fermi level.", "hole_barrier_eV": "The Fermi level less the substrate's valence edge.", "work_of_separation_J_per_m2": "The energy to part the interface into two relaxed slabs, with the film still strained.", "shortest_distance_across_A": "The shortest distance between an atom of the substrate and one of the film.", "interface_dipole_eV": "How far joining raises the film's levels against the substrate's, from where a common vacuum level puts them.", "standard_errors": "Rough allowances for tied endings, a field in a slab, charge in r²SCAN's bands or a semimetal's gap on the k-mesh. They aren't statistical, and leave out the method's own error."}, "search": ["the learned potential PET-MAD, with D3's dispersion, relaxed 32 placings, and has a work of separation of 0.39 J/m² for this one", "HfS₂ ends, before relaxing and in one cell of its face, in S, Hf at 1.4 Å, S at 2.9 Å", "C ends, before relaxing and in one cell of its face, in C₂, C₂ at 3.3 Å"], "other_endings": [], "bonding": "shortest distance across 3.38 Å (C–S, the film's atom first); contacts within 1.17 times their covalent radii and 0.7 Å of both atoms' shortest: none", "structure": {"cell_A": [[7.26, 0.0, 0.0], [-3.63, 6.287, 0.0], [0.0, 0.0, 48.0]], "symbols": "S Hf S S Hf S S Hf S S Hf S S Hf S S Hf S S Hf S S Hf S S Hf S S Hf S S Hf S S Hf S S Hf S S Hf S S Hf S S Hf S C C C C C C C C C C C C C C C C C C C C C C C C C C C C C C C C C C C C C C C C C C C C C C C C C C C C C C C C C C C C C C C C C C C C C C C C", "substrate_atoms": 48, "positions_from_the_learned_potential_A": [[1.81, 1.04, 6.84], [3.62, 6.27, 8.28], [-0.0, 2.09, 9.71], [1.81, 1.05, 12.72], [0.0, 0.0, 14.16], [-0.0, 2.1, 15.6], [1.81, 1.05, 18.61], [0.0, 0.0, 20.05], [-0.0, 2.1, 21.48], [1.8, 1.05, 24.49], [7.25, 0.0, 25.91], [-0.01, 2.1, 27.36], [-0.0, 4.18, 6.84], [5.44, 3.13, 8.28], [-1.82, 5.23, 9.71], [-0.0, 4.19, 12.72], [5.44, 3.14, 14.16], [-1.81, 5.24, 15.6], [-0.0, 4.19, 18.61], [5.44, 3.14, 20.05], [-1.81, 5.24, 21.48], [-0.01, 4.2, 24.49], [5.43, 3.15, 25.91], [-1.83, 5.24, 27.36], [5.44, 1.04, 6.84], [-0.01, 6.27, 8.28], [3.63, 2.09, 9.71], [5.44, 1.05, 12.72], [3.63, 0.0, 14.16], [3.63, 2.1, 15.6], [5.44, 1.05, 18.61], [3.63, 0.0, 20.05], [3.63, 2.1, 21.48], [5.43, 1.05, 24.49], [3.62, 0.0, 25.92], [3.62, 2.1, 27.36], [3.63, 4.18, 6.84], [1.81, 3.13, 8.28], [1.81, 5.23, 9.71], [3.63, 4.19, 12.72], [1.81, 3.14, 14.16], [1.81, 5.24, 15.6], [3.63, 4.19, 18.61], [1.81, 3.14, 20.05], [1.81, 5.24, 21.48], [3.62, 4.2, 24.48], [1.8, 3.15, 25.91], [1.8, 5.24, 27.36], [6.37, 0.19, 41.16], [0.32, 0.89, 41.16], [6.37, 0.21, 37.63], [-3.31, 5.79, 37.63], [6.35, 0.2, 34.16], [0.3, 0.9, 34.16], [6.35, 0.19, 30.69], [-3.33, 5.78, 30.68], [0.32, 2.29, 41.16], [1.53, 2.99, 41.16], [0.32, 2.3, 37.63], [1.53, 1.6, 37.63], [0.3, 2.29, 34.16], [1.51, 2.99, 34.16], [0.3, 2.29, 30.7], [1.51, 1.59, 30.7], [1.53, 4.38, 41.16], [2.74, 5.08, 41.16], [1.53, 4.4, 37.63], [2.74, 3.7, 37.63], [1.51, 4.39, 34.16], [2.72, 5.09, 34.16], [1.51, 4.38, 30.7], [2.72, 3.69, 30.69], [1.53, 0.19, 41.16], [2.74, 0.89, 41.16], [1.53, 0.21, 37.63], [-0.89, 5.79, 37.63], [1.51, 0.2, 34.16], [2.72, 0.9, 34.16], [1.51, 0.19, 30.69], [-0.91, 5.78, 30.7], [2.74, 2.29, 41.16], [3.95, 2.99, 41.16], [2.74, 2.3, 37.63], [3.95, 1.6, 37.63], [2.72, 2.29, 34.16], [3.93, 2.99, 34.16], [2.72, 2.29, 30.7], [3.93, 1.59, 30.71], [3.95, 4.38, 41.16], [-2.1, 5.08, 41.16], [3.95, 4.4, 37.63], [-2.1, 3.7, 37.63], [3.93, 4.39, 34.16], [-2.12, 5.09, 34.16], [3.93, 4.38, 30.68], [-2.12, 3.69, 30.68], [3.95, 0.19, 41.16], [5.16, 0.89, 41.16], [3.95, 0.21, 37.63], [1.53, 5.79, 37.63], [3.93, 0.2, 34.16], [5.14, 0.9, 34.16], [3.93, 0.19, 30.7], [1.51, 5.78, 30.7], [5.16, 2.29, 41.16], [-0.89, 2.99, 41.16], [5.16, 2.3, 37.63], [-0.89, 1.6, 37.63], [5.14, 2.29, 34.16], [-0.91, 2.99, 34.16], [5.14, 2.29, 30.7], [-0.91, 1.59, 30.7], [-0.89, 4.38, 41.16], [0.32, 5.08, 41.16], [-0.89, 4.4, 37.63], [0.32, 3.7, 37.63], [-0.91, 4.39, 34.16], [0.3, 5.09, 34.16], [-0.91, 4.39, 30.69], [0.3, 3.69, 30.7]], "relaxed_positions_A": [[1.81, 1.04, 6.84], [3.62, 6.27, 8.28], [-0.0, 2.09, 9.71], [1.81, 1.05, 12.72], [0.0, 0.0, 14.16], [0.0, 2.1, 15.6], [1.81, 1.05, 18.61], [0.0, 0.0, 20.05], [0.0, 2.1, 21.48], [1.81, 1.06, 24.5], [7.25, 0.01, 25.94], [-0.01, 2.11, 27.38], [-0.0, 4.18, 6.84], [5.44, 3.13, 8.28], [-1.82, 5.23, 9.71], [0.0, 4.19, 12.72], [5.44, 3.14, 14.16], [-1.81, 5.24, 15.6], [0.0, 4.19, 18.61], [5.44, 3.14, 20.05], [-1.81, 5.24, 21.48], [-0.01, 4.2, 24.5], [5.44, 3.15, 25.94], [-1.83, 5.25, 27.38], [5.44, 1.04, 6.84], [-0.01, 6.27, 8.28], [3.63, 2.09, 9.71], [5.44, 1.05, 12.72], [3.63, 0.0, 14.16], [3.63, 2.1, 15.6], [5.44, 1.05, 18.61], [3.63, 0.0, 20.05], [3.63, 2.1, 21.48], [5.44, 1.06, 24.5], [3.62, 0.01, 25.94], [3.62, 2.11, 27.38], [3.63, 4.18, 6.84], [1.81, 3.13, 8.28], [1.81, 5.23, 9.71], [3.63, 4.19, 12.72], [1.81, 3.14, 14.16], [1.81, 5.24, 15.6], [3.63, 4.19, 18.61], [1.81, 3.14, 20.05], [1.81, 5.24, 21.48], [3.62, 4.2, 24.5], [1.81, 3.15, 25.93], [1.81, 5.25, 27.38], [6.37, 0.17, 40.99], [0.32, 0.87, 40.99], [6.38, 0.19, 37.46], [-3.3, 5.77, 37.46], [6.35, 0.2, 34.11], [0.3, 0.9, 34.11], [6.35, 0.19, 30.74], [-3.33, 5.78, 30.72], [0.32, 2.27, 40.99], [1.53, 2.97, 40.99], [0.33, 2.28, 37.46], [1.54, 1.58, 37.46], [0.3, 2.29, 34.11], [1.51, 2.99, 34.11], [0.3, 2.29, 30.74], [1.51, 1.59, 30.74], [1.53, 4.36, 40.99], [2.74, 5.06, 40.99], [1.54, 4.38, 37.46], [2.75, 3.68, 37.46], [1.51, 4.39, 34.11], [2.72, 5.09, 34.11], [1.51, 4.38, 30.74], [2.72, 3.68, 30.73], [1.53, 0.17, 40.99], [2.74, 0.87, 40.99], [1.54, 0.19, 37.46], [-0.88, 5.77, 37.46], [1.51, 0.2, 34.11], [2.72, 0.9, 34.11], [1.51, 0.19, 30.73], [-0.9, 5.78, 30.73], [2.74, 2.27, 40.99], [3.95, 2.97, 40.99], [2.75, 2.28, 37.46], [3.96, 1.58, 37.46], [2.72, 2.29, 34.11], [3.93, 2.99, 34.11], [2.72, 2.28, 30.74], [3.93, 1.59, 30.74], [3.95, 4.36, 40.99], [-2.1, 5.06, 40.99], [3.96, 4.38, 37.46], [-2.09, 3.68, 37.46], [3.93, 4.39, 34.11], [-2.12, 5.09, 34.11], [3.93, 4.38, 30.72], [-2.11, 3.68, 30.73], [3.95, 0.17, 40.99], [5.16, 0.87, 40.99], [3.96, 0.19, 37.46], [1.54, 5.77, 37.46], [3.93, 0.2, 34.11], [5.14, 0.9, 34.11], [3.93, 0.19, 30.74], [1.51, 5.78, 30.74], [5.16, 2.27, 40.99], [-0.89, 2.97, 40.99], [5.17, 2.28, 37.46], [-0.88, 1.58, 37.46], [5.14, 2.29, 34.11], [-0.91, 2.99, 34.11], [5.14, 2.28, 30.74], [-0.91, 1.59, 30.74], [-0.89, 4.36, 40.99], [0.32, 5.06, 40.99], [-0.88, 4.38, 37.46], [0.33, 3.68, 37.46], [-0.91, 4.39, 34.11], [0.3, 5.09, 34.11], [-0.91, 4.38, 30.73], [0.3, 3.68, 30.74]], "largest_force_eV_per_A": 0.04}, "notes_on_the_results": {"warnings": ["The Fermi level has reached r²SCAN's own conduction band, whose carriers hold it back, so the barriers are less sure. The edges are read just behind the relaxed atoms.", "C has few states at its Fermi level, which its faces, strain or doping can therefore move, and it's calculated without spin–orbit coupling. On this k-mesh its slab shows a gap of 0.30 eV, within which that level is unsure, and the standard errors allow half of it."]}, "run_times": ["structure search with the learned potential PET-MAD and D3 (120 atoms): 629 s on 16 vCPUs (AMD EPYC).", "r²SCAN+rVV10 potentials and edges of a bulk crystal in our DFT code (3 atoms): 5 s on 16 vCPUs (AMD EPYC).", "HSE06 band edges of a bulk crystal in our DFT code (3 atoms): 8 s on 16 vCPUs (AMD EPYC).", "r²SCAN+rVV10 relaxation of a slab in our DFT code, 3 runs (48 to 120 atoms): 23 to 401 s each on 16 vCPUs (AMD EPYC, Intel Xeon).", "r²SCAN+rVV10 single point of a slab in our DFT code (120 atoms): 441 s on 60 vCPUs (Intel Xeon).", "r²SCAN+rVV10 single point of a slab in our DFT code, 2 runs (48 to 72 atoms): 247 to 331 s each on 16 vCPUs (Intel Xeon)."]}